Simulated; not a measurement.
{"property": "nucleation of a metal on a surface: a small cluster, flat against heaped", "metal": "Al", "atoms": 6, "substrate": "Cu(111)", "series": ["Al clusters on Cu(111), by the number of atoms", "Clusters of 6 atoms on Cu(111), by the metal", "Clusters of 6 Al atoms, by the substrate"], "slab": "The slab was cut from the bulk crystal, and its lowest 32 atoms are held. Its cell has 64 atoms.", "method": "Plane-wave PAW DFT, with a dipole correction, a 3×3 k-mesh and 0.15 eV of Gaussian smearing, from which the energies are extrapolated to none. r²SCAN+rVV10 (cutoff 450 eV) chose the structures. RPBE (420 eV) and PBEsol (420 eV) relaxed those again wherever they give a value, with no wider search. Each of these has its own lattice constant. In the DFT code each final energy had a search for lower electronic states with collinear spins, which doesn't try every magnetic order. There is no spin–orbit, zero-point or thermal term, and no vibrations were calculated. The free atom is in each method's lowest state, which needn't be the real atom's.", "search": "The learned potentials PET-MAD-S v1.6.0 and PET-OMat-S v1.0.0 (with D3) relaxed 200 random, grown and altered starts, and any that split or came within 4.3 Å of its periodic image was dropped. r²SCAN+rVV10 at 450 eV on a 2×2 k-mesh shifted off Γ began to relax 15 of their low structures, and went on with 5, of which 4 had the full settings. A potential also chose some of the relaxations' steps, but every structure here ends on DFT's own forces (at most 0.06 eV/Å, or 0.08 in the other relaxed methods).", "definitions": "A cluster is heaped if an atom sits on top of others, or stands over 1.2 Å above one and clearly further from the slab, so an upright one counts. Any other is called flat, and can be tilted, puckered or even three-dimensional. Either may be a saddle. One under which a bond of the slab has parted counts apart, as reacted. Reactions, alloying and defects weren't searched for. But for their difference, the energies are of the lower of flat and heaped, and a positive binding is a gain.", "known_errors": "This method missed our own marks against measurements. In r²SCAN+rVV10, dimers' binding on metals had a median error of 47% (0.09 eV; always guessing the measured median gives 34%), too strong in 6 of 14, with the right sign in 10 of 11 changes over 0.1 eV. Lone atoms' binding, nearly all on metals, had a median error of 26% (0.53 eV; always guessing the measured median gives 15%), too strong in 21 of 26, with the right sign in 48 of 62 changes over 0.1 eV. Whether the flat cluster of six is the lower gave the observed wetting in 50 of 59 pairs, and wrongly said 'wets' in 9 and 'does not wet' in 0, while guessing that metals alone are wetted gets 50. No nitride, silica or passivated face was among these. A search of twice the effort from another seed, on 25 random pairs of this sort, ended over 0.1 eV lower for 8 of 129 structures and as much higher for 1 (by at most 1.2 eV, or 11% of that one's binding against free atoms). It found 6 forms that the first hadn't, and missed 3. With a denser mesh (and a metal one layer thicker) or a wider sheet, the binding per atom of 12 clusters of four against free atoms moved by at most 0.09 eV (2%). Heaped less flat moved by at most 0.11 eV (10% of its mean size), but for one case whose new search missed the lowest heap, by 2.0 eV.", "doubts": ["Some of these results are doubtful; see the notes after them."], "energies_eV": {"heaped less flat, for the whole cluster (positive if flat is lower)": {"r²SCAN+rVV10": 1.12, "RPBE": 0.91}, "binding per atom, against lone adatoms": {"r²SCAN+rVV10": 0.51, "RPBE": 0.49, "PBEsol": 0.49}, "binding of the last atom, against a lone adatom": {"r²SCAN+rVV10": 0.82, "RPBE": 0.77, "PBEsol": 0.78}, "energy per atom over the bulk metal": {"r²SCAN+rVV10": -0.1, "RPBE": 0.03, "PBEsol": -0.07}, "binding per atom, against free atoms": {"r²SCAN+rVV10": 3.84, "RPBE": 3.13, "PBEsol": 3.88}, "binding against two clusters, of 4 and 2 atoms": {"r²SCAN+rVV10": 1.41, "RPBE": 1.26, "PBEsol": 1.33}, "binding against two clusters, of 3 and 3 atoms": {"r²SCAN+rVV10": 1.43, "RPBE": 1.33, "PBEsol": 1.37}}, "agreement_on_the_sign": {"heaped less flat, for the whole cluster (positive if flat is lower)": "all 2 methods agree", "binding per atom, against lone adatoms": "all 3 methods agree"}, "changes_of_form": ["In PBEsol the heaped cluster became flat."], "structures_in_r²SCAN+rVV10": {"surface_cell_ang": [[10.07, 0.0], [5.04, 8.72]], "flat": {"shape": "planar", "raised_atoms": 0, "distances_between_neighbours_ang": [2.65, 2.65, 2.65, 2.65, 2.65, 2.65, 2.79, 2.79, 2.79], "each_atom's_nearest_in_the_slab_ang": ["Cu 2.50, Cu 2.50, Cu 2.61", "Cu 2.50, Cu 2.50, Cu 2.61", "Cu 2.50, Cu 2.50, Cu 2.61", "Cu 2.38, Cu 2.50, Cu 2.50", "Cu 2.38, Cu 2.50, Cu 2.50", "Cu 2.38, Cu 2.50, Cu 2.50"], "heights_over_the_clean_slab's_highest_atom_but_H_ang": [2.08, 2.08, 2.07, 1.96, 1.96, 1.96], "largest_move_of_a_slab_atom_but_H_ang": 0.09, "bader_charge_e": 3.73, "atoms'_Hirshfeld_moments_muB": [0.0, 0.0, 0.0, 0.0, 0.0, 0.0], "moment_of_the_cell_muB": 0.0, "work_function_eV": 4.34, "binding_within_the_cluster_lifted_off_and_frozen_eV": 11.01, "binding_of_that_frozen_cluster_to_the_slab_eV": 12.05, "distance_to_its_periodic_image_ang": 4.8, "atoms_from_its_middle_ang": ["Al 0.00 -1.61 0.06", "Al -1.40 0.81 0.06", "Al 1.40 0.81 0.06", "Al 2.65 -1.53 -0.06", "Al -2.65 -1.53 -0.06", "Al -0.01 3.06 -0.06"], "nearest_slab_atoms_ang": ["Cu 0.00 4.39 -2.03", "Cu 3.80 -2.20 -2.03", "Cu -3.81 -2.20 -2.03", "Cu -1.26 -2.23 -2.01", "Cu 1.30 2.20 -2.01", "Cu -2.56 0.02 -2.01", "Cu 2.56 0.02 -2.01", "Cu -1.31 2.20 -2.01", "Cu 1.26 -2.23 -2.01", "Cu 0.00 0.00 -1.99", "Cu -2.50 4.37 -1.94", "Cu 5.03 -0.02 -1.94", "Cu -2.54 -4.35 -1.94"]}, "heaped": {"shape": "three-dimensional", "raised_atoms": 1, "distances_between_neighbours_ang": [2.6, 2.61, 2.61, 2.64, 2.64, 2.76, 2.92, 2.93, 2.94], "each_atom's_nearest_in_the_slab_ang": ["Cu 3.81", "Cu 2.38, Cu 2.46, Cu 2.51", "Cu 2.38, Cu 2.45, Cu 2.48", "Cu 2.43, Cu 2.50, Cu 2.60", "Cu 2.37, Cu 2.42, Cu 2.62", "Cu 2.37, Cu 2.43, Cu 2.55"], "heights_over_the_clean_slab's_highest_atom_but_H_ang": [3.59, 1.94, 1.92, 2.04, 1.94, 1.96], "largest_move_of_a_slab_atom_but_H_ang": 0.17, "bader_charge_e": 3.66, "atoms'_Hirshfeld_moments_muB": [0.0, 0.0, 0.0, 0.0, 0.0, 0.0], "moment_of_the_cell_muB": 0.0, "work_function_eV": 4.16, "binding_within_the_cluster_lifted_off_and_frozen_eV": 10.98, "binding_of_that_frozen_cluster_to_the_slab_eV": 10.96, "distance_to_its_periodic_image_ang": 4.7, "atoms_from_its_middle_ang": ["Al 0.69 -0.31 1.36", "Al 2.10 1.14 -0.29", "Al 2.03 -1.79 -0.31", "Al -0.65 1.35 -0.19", "Al -0.88 -1.58 -0.29", "Al -3.29 1.19 -0.28"], "nearest_slab_atoms_ang": ["Cu -1.86 -2.50 -2.24", "Cu -4.38 1.91 -2.25", "Cu 3.24 -2.49 -2.23", "Cu 3.23 1.93 -2.23", "Cu -0.51 -0.22 -2.26", "Cu -1.84 1.95 -2.23", "Cu -3.04 -0.35 -2.15", "Cu 0.65 -2.50 -2.21", "Cu 1.98 -0.29 -2.29", "Cu 0.70 1.98 -2.20", "Cu -5.58 -0.26 -2.07", "Cu 1.94 -4.63 -2.16", "Cu -0.57 4.09 -2.19"]}}, "lone_adatom": {"binding_against_the_free_atom_eV": {"r²SCAN+rVV10": 3.33, "RPBE": 2.64, "PBEsol": 3.39}, "in_r²SCAN+rVV10": {"each_atom's_nearest_in_the_slab_ang": ["Cu 2.41, Cu 2.41, Cu 2.41"], "heights_over_the_clean_slab's_highest_atom_but_H_ang": [1.87], "largest_move_of_a_slab_atom_but_H_ang": 0.05, "bader_charge_e": 0.88, "atoms'_Hirshfeld_moments_muB": [0.0], "moment_of_the_cell_muB": 0.0, "work_function_eV": 4.56}}, "free_atom's_unpaired_electrons": {"r²SCAN+rVV10": 1.0, "RPBE": 1.0, "PBEsol": 1.0}, "bulk_metal_cohesive_energy_eV": {"r²SCAN+rVV10": 3.74, "RPBE": 3.16, "PBEsol": 3.81}, "clean_slab_in_r²SCAN+rVV10": {"work_function_eV": 4.93}, "other_runs": "Those of the lone adatom, the clean slab and the other references are in this pair's record of two atoms, and each smaller cluster's in its own.", "notes_on_the_results": {"doubts": ["With 4, 5 and 6 Al a learned potential gave a lower structure that came too near its periodic image, such as an endless chain, so a larger cell may hold a lower and longer shape."]}, "run_times": ["search for a cluster's structures on the learned potential PET-MAD-S v1.6.0 (70 atoms): 501 s on 8 vCPUs (AMD EPYC).", "search for a cluster's structures on the learned potential PET-OMat-S v1.0.0 (70 atoms): 245 s on 8 vCPUs (Intel Xeon).", "r²SCAN+rVV10 points of a first look at a cluster (first steps chosen on PET-MAD-S v1.6.0, corrected to them), in the DFT code, 9 runs (70 atoms): 76 to 126 s each on 8 vCPUs (AMD EPYC, Intel Xeon).", "r²SCAN+rVV10 points of a first look at a cluster (first steps chosen on PET-OMat-S v1.0.0, corrected to them), in the DFT code, 6 runs (70 atoms): 55 to 196 s each on 8 vCPUs (AMD EPYC, Intel Xeon).", "r²SCAN+rVV10 points that relax a cluster (first steps chosen on PET-MAD-S v1.6.0, corrected to them), in the DFT code (70 atoms): 792 s on 8 vCPUs (Intel Xeon).", "r²SCAN+rVV10 points that relax a cluster, with the search for lower states (first steps chosen on PET-MAD-S v1.6.0, corrected to them), in the DFT code, 3 runs (70 atoms): 350 to 799 s each on 16 vCPUs (AMD EPYC, Intel Xeon).", "r²SCAN+rVV10 points that relax a cluster, with the search for lower states (first steps chosen on PET-OMat-S v1.0.0, corrected to them), in the DFT code (70 atoms): 433 s on 16 vCPUs (AMD EPYC).", "RPBE points that relax a cluster, with the search for lower states (first steps chosen on PET-MAD-S v1.6.0, corrected to them), in the DFT code, 2 runs (70 atoms): 251 to 351 s each on 16 vCPUs (AMD EPYC, Intel Xeon).", "PBEsol points that relax a cluster, with the search for lower states (first steps chosen on PET-MAD-S v1.6.0, corrected to them), in the DFT code, 2 runs (70 atoms): 235 to 967 s each on 16 vCPUs (Intel Xeon, Intel Xeon 6975P-C).", "r²SCAN+rVV10 single points of a cluster lifted off its slab, with the search for lower states, in the DFT code, 2 runs (6 atoms): 174 to 316 s each on 8 vCPUs (AMD EPYC 9755)."]}